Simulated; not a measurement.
{"formula": "Nb9Pt4Ge", "space_group": "I4/mcm", "property": "plasma frequency and Fermi velocity", "method": {"name": "r²SCAN", "program": "The DFT code and BoltzTraP2 26.3.1", "known_error": "In our tests on 28 metals, its plasma frequencies missed the measured ones by 13% in the median and were mostly too high, most of all in the magnets Fe and FeSn, at 1.7 and 2.6 times the measured."}, "notes": ["BoltzTraP2 interpolated the bands from 2132 irreducible k-points. The sums over the Fermi surface are at 300 K, without spin–orbit coupling. The plasma frequency is Drude's, unscreened. All electrons are taken to have one mean free path λ, which isn't calculated. Correlations that make electrons heavier are left out."], "structure": {"cell": {"a": 13.489, "c": 5.218}, "sites": [["Nb", "4b", 0, 0.5, 0.25], ["Nb", "16k", 0.0686, 0.2914, 0], ["Nb", "16k", 0.081, 0.8392, 0], ["Pt", "8e", 0.25, 0.25, 0.25], ["Pt", "8h", 0.1261, 0.6261, 0], ["Ge", "4a", 0, 0, 0.25]], "relaxed_in": "r²SCAN", "starting_structure": "a guess, made by putting other elements into another crystal's structure, and relaxing or resizing it with learned potentials"}, "values": {"plasma_frequency_eV": 2.24, "rms_fermi_velocity_1e5_m_per_s": 2.0, "resistivity_times_mean_free_path_1e-16_ohm_m2": 21.8, "lowest_plasma_frequency_eV": 2.0, "highest_plasma_frequency_eV": 2.66, "resistivity_times_mean_free_path_along_best_axis_1e-16_ohm_m2": 16.7, "resistivity_times_mean_free_path_along_worst_axis_1e-16_ohm_m2": 25.7}, "ground_state": {"method": "r²SCAN", "program": "dft", "energy_above_hull_meV_per_atom": 18, "magnetic_order": "none"}, "notes_on_the_results": {"notes": ["The plasma frequency is 2.00 eV in the ab plane and 2.66 along c, with a root mean square of 2.24. On their own k-mesh, these sums have 0.81 states per eV and atom at the Fermi level.", "The resistivity times λ is 25.7 × 10⁻¹⁶ Ω m² in the ab plane and 16.7 along c, with a harmonic mean of 21.8."]}, "run_times": {"this_property": ["r²SCAN single point with band energies, 15 runs (28 atoms, 96 k-points): from 25 s (bands at 26 k-points) to 3.8 min (bands at 320 k-points) on 16 vCPUs, summing to 36 min.", "BoltzTraP2, band interpolation and Boltzmann transport, 6 runs (28 atoms, 14 bands): from 3 s (26 irreducible k-points) to 36 s (2,132 irreducible k-points) on 4 vCPUs (Intel Xeon), summing to 63 s.", "Together these used 9.8 vCPU-hours."]}}